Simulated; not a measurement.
{"formula": "CsSi3As3", "space_group": "Pbam", "property": "Bader charges", "method": {"name": "r²SCAN+rVV10, with Bader's analysis of the density", "program": "our DFT code", "known_error": "In our tests on over 100 crystals, our DFT code's and VASP's mean charges of an element differed by 0.01 e in the median, and by about 0.3 e at most, in perchlorates, where our DFT code's match a calculation with all the electrons."}, "notes": ["Sites are numbered by element in the order of the structure's list, and are given only where an element's atoms differ by 0.05 e or more.", "A Bader charge is not an oxidation state: in a salt it's usually smaller, and in an alloy it also counts how the atoms share the space.", "Our own script averages the atoms' charges, and gives any maximum of the density on a bond between two like atoms of a non-metal or metalloid to those atoms.", "The remaining notes are on the crystal's structure and ground state.", "The gap in r²SCAN+rVV10 is typically 20 to 30% too narrow, by our tests."], "structure": {"cell": {"a": 10.036, "b": 20.604, "c": 3.699}, "sites": [["Cs", "4g", 0.2202, 0.1935, 0], ["Si", "4g", 0.1123, 0.9861, 0], ["Si", "4g", 0.1733, 0.8767, 0], ["Si", "4h", 0.0921, 0.4656, 0.5], ["As", "4g", 0.0865, 0.3925, 0], ["As", "4h", 0.0975, 0.8186, 0.5], ["As", "4h", 0.2189, 0.0371, 0.5]], "relaxed_in": "r²SCAN+rVV10", "starting_structure": "a guess, made by putting other elements into another crystal's structure, and relaxing or resizing it with learned potentials"}, "values": {"mean_charges_e": {"Cs": 0.76, "Si": 0.8, "As": -1.06}, "charges_of_unlike_sites_e": {"Si1": 0.58, "Si2": 1.03, "Si3": 0.8, "As1": -0.92, "As2": -1.21, "As3": -1.04}, "mean_basin_volumes_Å3": {"Cs": 37.7, "Si": 15.7, "As": 35.5}}, "ground_state": {"method": "r²SCAN+rVV10", "program": "our DFT code", "energy_above_hull_meV_per_atom": 0, "magnetic_order": "none"}, "run_times": {"this_property": ["Our DFT code, r²SCAN+rVV10 single point with Bader charges (28 atoms, 48 k-points): 28 s on 16 vCPUs (Intel Xeon)."]}}